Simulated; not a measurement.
{"property": "ideal tensile strength", "host": "CoAl", "host_structure": "B2", "load": "tension along [1 1 1]", "hydrostatic_pressure_GPa": 4, "series": ["The ideal strength of B2 CoAl in tension along [1 1 1], by pressure"], "definition": "The crystal is stretched along [1 1 1], which is z, with its atoms and the other five stresses relaxed. The x axis is along [1 -1 0]. The pressure, which is negative in tension, is applied first and kept. Strains are from that state, and stresses are beyond it. The ideal strength is the first peak of the true stress against the engineering strain, along a path that keeps the cell's periodicity and the symmetry that the load leaves. It is an upper bound for a crystal with no defects, and real ones usually fail far below it.", "method": "r²SCAN, PBEsol and RPBE each relaxed the crystal and followed its own path, in VASP 6.6.1 (a patched build), in a cell of 2 atoms with 6,750 k-points and Methfessel–Paxton smearing of 0.2 eV. All values are from plane waves to 600 eV and the PAW datasets Co_sv_GW and Al. Stresses were corrected for the basis's Pulay stress. An optimiser of ours relaxed whatever the load's symmetry leaves free, until what was left should change the stress by about 1% or 0.02 GPa, though a point, even the peak, can be some 6% high where the crystal is about to give way. The highest point was then nudged, within that symmetry, and relaxed again more tightly. A fall of under 2% or 0.12 GPa isn't counted as a peak. The peak is the highest calculated point, so its strain can be off by half a step, and its stress can be about 2% low. The runs had no spin. r²SCAN's path was tested near its highest stress, and further back if it was unstable there. The test took the phonons by finite displacements (Phonopy), at the 16 wavevectors of a supercell of 32 atoms with 200 k-points, and long waves in every direction from the elastic constants under that stress. It misses instabilities at other wavevectors, and any that has healed by that strain. Wavevectors are in the conventional cell's reciprocal vectors. There is no spin–orbit coupling, zero-point motion or temperature.", "known_errors": "Values of this sort haven't been checked against measurements. In a sample of cases, a finer k-mesh with less smearing moved most peaks by under 1%, but several metals' by up to 7%. Where a curve pauses, the mesh can also decide whether that pause counts as the first peak, and so change the value severalfold. Single points in a second code, our DFT code, on the same structures gave most peak stresses within 2%, and all over 1 GPa within 6%. A metal's first slope is less certain than its peak. ", "doubts": ["Some of these results are doubtful; see the notes after them."], "peak_stress_GPa": {"r2SCAN": 36.3, "PBEsol": 32.3, "RPBE": 28.6}, "agreement": "The methods span 7.7 GPa, or 24% of their mean size.", "strain_at_the_peak_percent": {"r2SCAN": 27.5, "PBEsol": 25.0, "RPBE": 25.0}, "how_the_path_ends": {"r2SCAN, PBEsol and RPBE": "The stress passes through a smooth peak."}, "earlier_instability": "In r²SCAN no tested phonon or long wave is clearly unstable at a strain of 20.0%, where the stress is 97% of its highest.", "unstrained_crystal": {"space_group": "Pm-3m (221)", "conventional_cell_to_which_the_indices_refer": {"r2SCAN": {"a_ang": 2.802}, "PBEsol": {"a_ang": 2.805}, "RPBE": {"a_ang": 2.852}}, "structure_r2SCAN": {"cell_ang": [[1.981, 1.144, 1.618], [-1.981, 1.144, 1.618], [0.0, -2.288, 1.618]], "atoms_ang": ["Co 0.000 0.000 0.000", "Al 0.000 0.000 2.426"]}}, "path_r2SCAN": {"columns": ["strain_percent", "stress_GPa", "enthalpy_meV_per_atom", "volume_change_percent", "strain_along_x_percent", "strain_along_y_percent", "the_Co–Al_bond_that_stretches_most_ang"], "rows": ["0.0 | 0.01 | 0.0 | 0.0 | 0.0 | 0.0 | 2.426", "1.0 | 3.97 | 1.3 | 0.6 | -0.2 | -0.2 | 2.451", "2.5 | 9.25 | 8.0 | 1.6 | -0.5 | -0.5 | 2.487", "5.0 | 16.7 | 30.0 | 3.1 | -0.9 | -0.9 | 2.548", "7.5 | 22.5 | 62.8 | 4.6 | -1.4 | -1.4 | 2.608", "10.0 | 26.9 | 103.8 | 6.0 | -1.8 | -1.8 | 2.669", "12.5 | 30.2 | 150.8 | 7.4 | -2.3 | -2.3 | 2.73", "15.0 | 32.6 | 201.9 | 8.8 | -2.7 | -2.7 | 2.79", "17.5 | 34.3 | 255.9 | 10.1 | -3.2 | -3.2 | 2.851", "20.0 | 35.4 | 311.5 | 11.4 | -3.7 | -3.7 | 2.912", "22.5 | 36.0 | 368.0 | 12.6 | -4.1 | -4.1 | 2.972", "25.0 | 36.3 | 424.6 | 13.8 | -4.6 | -4.6 | 3.033", "27.5 | 36.3 | 480.9 | 15.0 | -5.0 | -5.0 | 3.094", "30.0 | 36.0 | 536.4 | 16.1 | -5.5 | -5.5 | 3.154", "32.5 | 35.4 | 590.7 | 17.1 | -6.0 | -6.0 | 3.215"]}, "tests_of_stability_r2SCAN": {"columns": ["strain_percent", "lowest_phonon", "stiffness_of_the_softest_long_wave_GPa"], "rows": ["20.0 | 2.34 THz at q = (0, 0.5, 0.5) | 22.9"]}, "path_PBEsol_strain_percent_and_stress_GPa": "0.0 0.02; 1.0 3.7; 2.5 8.62; 5.0 15.4; 7.5 20.6; 10.0 24.6; 12.5 27.6; 15.0 29.6; 17.5 30.8; 20.0 31.6; 22.5 32.1; 25.0 32.3; 27.5 32.2; 30.0 31.7; 32.5 31.1", "path_RPBE_strain_percent_and_stress_GPa": "0.0 0.01; 1.0 3.31; 2.5 7.73; 5.0 13.7; 7.5 18.4; 10.0 22.0; 12.5 24.5; 15.0 26.3; 17.5 27.4; 20.0 28.1; 22.5 28.5; 25.0 28.6; 27.5 28.6; 30.0 28.2; 32.5 27.6", "at_the_highest_stress_r2SCAN": {"space_group": "R-3m (166)", "stresses_xx_yy_zz_yz_xz_xy_GPa_tension_positive": [-0.01, -0.01, 36.3, 0.0, 0.0, 0.0], "bonds_in_the_cell_with_their_lengths_unstrained_and_here_ang": ["2 Co–Al: 2.43 to 3.09", "3 Co–Co: 2.80 to 3.00", "3 Al–Al: 2.80 to 3.00", "6 Co–Al: 2.43 to 2.40"], "structure": {"cell_ang": [[1.881, 1.086, 2.063], [-1.881, 1.086, 2.063], [0.0, -2.172, 2.063]], "atoms_ang": ["Co 0.000 0.000 0.000", "Al 0.000 0.000 3.094"]}}, "notes_on_the_results": {"doubts": ["At the highest stress, r²SCAN has a state with moments of up to 0.75 μB that is 17.8 meV an atom lower. On the same structure its stress is about 33.3 GPa, against 36.3 without spin.", "That order isn't included."]}, "run_times": ["r²SCAN relaxation of the crystal, in VASP, 2 runs (2 atoms): 56 to 185 s each on 16 vCPUs (AMD EPYC, Intel Xeon).", "r²SCAN relaxations along the path, in VASP (2 atoms): 474 s on 16 vCPUs (AMD EPYC).", "r²SCAN single point at the peak, and a trial of moments, in VASP (2 atoms): 101 s on 16 vCPUs (AMD EPYC).", "r²SCAN phonons and stiffness of the unstrained crystal, in VASP (32 atoms): 1,684 s on 32 vCPUs (AMD EPYC).", "r²SCAN phonons and stiffness of the strained crystal, in VASP (32 atoms): 4,246 s on 32 vCPUs (AMD EPYC).", "PBEsol relaxation of the crystal, in VASP (2 atoms): 29 s on 16 vCPUs (AMD EPYC).", "PBEsol relaxations along the path, in VASP (2 atoms): 273 s on 16 vCPUs (AMD EPYC).", "RPBE relaxation of the crystal, in VASP (2 atoms): 25 s on 16 vCPUs (AMD EPYC).", "RPBE relaxations along the path, in VASP (2 atoms): 326 s on 16 vCPUs (AMD EPYC)."]}